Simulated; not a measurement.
{"property": "local vibrational modes of a defect", "host": "bixbyite Sc₂O₃", "formula": "Sc2O3", "defect": "N on a site of O paired with N on a site of O", "symbol": "N_O–N_O", "charge": "+3", "space_group_of_the_host": "Ia-3", "series": ["Local modes of N on a site of O paired with another defect, in bixbyite Sc₂O₃", "Local modes of N_O–N_O in bixbyite Sc₂O₃, by charge", "Local modes of N_O–N_O(+3) across hosts"], "method": "Every value is calculated by DFT, and not measured, in the plane-wave PAW program VASP 6.6.1, and is in the meta-GGA r²SCAN unless it's under another method's name. The cell has 80 sites, on the lattice of r²SCAN in our DFT code, with one mean-value k-point, a cutoff of 500 eV and the PAW files N_GW_new, O_GW_new and Sc_sv_GW. Its charge has a uniform background, and its forces no correction for that. Each run began with a rough one in PBEsol, from neutral atoms, whose mismatch in charge can set off a BRMIX warning there. The form and spin that it starts from were the lowest at this charge in HSE06, in a search of many sites, shapes and spins in our DFT code, on an earlier build, in which this charge is stable for some Fermi levels. That leaves out states whose carrier spreads into the host's bands. Such a search misses a lower form in about 4% of cases. r²SCAN relaxed that start, and moved each light atom (N#2 and N#1) by ±0.02 Å along three axes. The other force constants began as the perfect supercell's in r²SCAN, with guessed springs for new bonds. Those that a local mode needs were then calculated, by further moves along it, until at least 95% of it lay along calculated moves. That analysis is by our own code. To compare methods, the screened hybrid HSE06 and the GGAs PBEsol and RPBE were each set to relax the defect in that cell, and to move it there along the highest of those modes, up to three (only the highest of a degenerate set), allowing for a small change in their shape. All keep that one lattice. Each method's own would change its values. There is no dispersion term, spin–orbit coupling, temperature or zero-point expansion of the lattice.", "lab_check": "For modes of heavier atoms, r²SCAN passed a check against 45 measured lines in semiconductors, with none in an oxide. It found no mode for one. Its harmonic values of the rest were 2.0% off on average and 9% at worst, and its changes between defects in one host were 8% off, with the right sign in 269 of the 270 that were over 3%. HSE06 was about 2% off, and PBEsol and RPBE 3 to 4% too low. Over both H and heavier atoms, 45 isotope shifts were 4.6% off. Most of the measured lines were read in abstracts, reviews and tables, and no mode in a gap of the host's bands was among them.", "known_error": "In 95 defects in oxides, nitrides and other crystals with wide gaps, a cell of about twice this size changed local modes by 0.5% on average and 2.6% at most, but for one that relaxed otherwise. A 2×2×2 k-mesh changed those of about 120 defects by 0.2% on average and 3% at most. Harder PAW files at 950 eV changed 115 defects' modes by 0.5% on average and 7% at most. Moving every atom changed three defects' by at most 0.2%. A mode near a band's edge can count as local in one cell and not in another, and one can be missed if it's weakly localised, above all in a gap, or if it lies mostly on a displaced neighbour. Under 1,000 cm⁻¹ HSE06's values, which come from its forces, are now and then rough. ", "definitions": "A local mode here lies outside the perfect crystal's phonon bands (over 1% above their top, or in a gap and 2.5% clear of them), and has at least 30% of its kinetic energy on the light atoms and their neighbours. The defect's other atoms may have modes of their own, which are given apart, and only where they were calculated and lie over 2% above the bands. The point group is that of the atoms within about 3 Å of the defect, to 0.05 Å. Modes that it makes degenerate are given as one, at their mean, since the cell's shape and its k-points can split them, and can lower the point group too. Wavenumbers are harmonic unless they're called anharmonic, and are for each element's commonest isotope. Whether a mode shows in infrared absorption or Raman scattering isn't calculated. A light atom's force constants and own wavenumbers are with every other atom held, along its three principal axes, and aren't lines of a spectrum. Its quartiles are those of the wavenumbers among which its kinetic energy along that axis is shared once all atoms move. Inside the host's bands these are rough, since they rest mostly on the perfect crystal's force constants, and are no sharp lines. A small v is a vacancy.", "structure_in_r²SCAN": {"shape": "One N lies 0.83 Å from a 4-fold site of O, with 1 N at 1.18 Å, 3 Sc at 2.24 to 2.59 Å and 2 O at 2.78 to 2.83 Å. One N lies 0.96 Å from a 4-fold site of O, with 1 N at 1.18 Å, 3 Sc at 2.22 to 2.89 Å and 2 O at 2.71 to 2.82 Å. Those two atoms are 1.18 Å apart.", "point_group": "C1", "atoms_Å": {"N#1": "0.000 0.000 0.000", "N#2": "-0.592 -1.016 -0.026", "Sc#3": "-0.522 -0.372 -2.150", "Sc#4": "-0.434 -2.998 1.240", "Sc#5": "2.128 -0.138 1.273", "Sc#6": "-0.549 2.213 1.230", "Sc#7": "-3.149 -0.637 1.268"}, "largest_force_left_eV/Å": 0.005}, "electrons_in_r²SCAN": {"net_spin_μB": 1, "moments_in_the_atoms'_spheres_μB": {"N#1": 0.28, "N#2": 0.28, "Sc#3": 0.05}, "least_gap_within_one_spin_at_the_k_point_eV": 1.15, "energies_of_other_net_spins_above_it_unrelaxed_eV": {"3 μB": 2.7}}, "top_of_the_host's_phonon_bands_in_r²SCAN": "703 cm⁻¹, from the force constants of a perfect cell of 160 sites. Those lack the long-range field of the longest longitudinal optical waves, which may lie higher, or in a gap. Without that field a gap among the optical bands can also close, and a mode in it then isn't listed.", "local_modes": [{"r²SCAN_wavenumber_cm⁻¹": 1898, "degeneracy": 1, "lies": "170% above the host's phonon bands", "motion": "It mainly stretches N#1–N#2.", "shares_of_its_kinetic_energy": {"N#2": 0.5, "N#1": 0.5}, "moves_for_a_longest_of_1": {"N#1": "0.51 0.86 0.03", "N#2": "-0.50 -0.86 -0.01"}, "changes_of_bonds_with_those_moves": {"N#1–N#2": 1.99, "N#2–Sc#3": 0.26, "N#2–Sc#4": -0.69, "N#2–Sc#7": -0.32, "N#1–Sc#3": 0.29, "N#1–Sc#5": -0.4, "N#1–Sc#6": -0.64}, "direction_of_N#2's_move": "15° from a ⟨110⟩ direction", "isotopes_in_r²SCAN": [{"change": "¹⁵N in place of ¹⁴N at N#2 and N#1", "wavenumber_cm⁻¹": 1834, "shift_cm⁻¹": -64.2}], "by_method_cm⁻¹": {"r²SCAN": 1898, "HSE06": 2002, "PBEsol": 1851, "RPBE": 1834}, "methods'_range_as_%_of_their_mean": 8.8}], "light_atoms_in_r²SCAN": [{"atom": "N#2", "neighbours_Å": {"N#1": 1.176, "Sc#3": 2.221, "Sc#4": 2.357, "Sc#7": 2.89}, "principal_axes": [{"axis": "-0.50 -0.87 0.00", "force_constant_eV/Å²": 94.3, "own_wavenumber_cm⁻¹": 1353, "quartiles_cm⁻¹": [130, 1900, 1900]}, {"axis": "0.15 -0.09 0.98", "force_constant_eV/Å²": 8.96, "own_wavenumber_cm⁻¹": 417, "quartiles_cm⁻¹": [370, 440, 470]}, {"axis": "-0.85 0.49 0.17", "force_constant_eV/Å²": 2.3, "own_wavenumber_cm⁻¹": 211, "quartiles_cm⁻¹": [180, 200, 200]}]}, {"atom": "N#1", "neighbours_Å": {"N#2": 1.176, "Sc#3": 2.244, "Sc#5": 2.484, "Sc#6": 2.591}, "principal_axes": [{"axis": "-0.51 -0.86 -0.04", "force_constant_eV/Å²": 93.2, "own_wavenumber_cm⁻¹": 1345, "quartiles_cm⁻¹": [130, 490, 1900]}, {"axis": "0.03 -0.06 1.00", "force_constant_eV/Å²": 7.67, "own_wavenumber_cm⁻¹": 386, "quartiles_cm⁻¹": [320, 400, 430]}, {"axis": "-0.86 0.50 0.06", "force_constant_eV/Å²": 0.96, "own_wavenumber_cm⁻¹": 137, "quartiles_cm⁻¹": [90, 90, 110]}]}], "bonds_by_method_Å": {"N#1–N#2": {"r²SCAN": 1.176, "HSE06": 1.167, "PBEsol": 1.183, "RPBE": 1.187}}, "host_crystal": {"primitive_cell_Å": ["4.9169 4.9169 4.9169", "4.9169 -4.9169 -4.9169", "-4.9169 4.9169 -4.9169"], "supercell_matrices": {"80 sites": [[1, 0, 1], [0, 1, 1], [-1, -1, 0]]}}, "run_times": ["r²SCAN relaxation, force constants and local modes, in VASP, in the small cell (80 atoms): 3,519 s on 16 vCPUs (AMD EPYC).", "HSE06 relaxation and displacements, in VASP, in the small cell (80 atoms): 6,677 s on 32 vCPUs (Intel Xeon).", "PBEsol relaxation and displacements, in VASP, in the small cell (80 atoms): 1,240 s on 16 vCPUs (AMD EPYC).", "RPBE relaxation and displacements, in VASP, in the small cell (80 atoms): 1,825 s on 16 vCPUs (Intel Xeon).", "r²SCAN single point at another spin, in VASP, in the small cell (80 atoms): 295 s on 16 vCPUs (AMD EPYC)."]}